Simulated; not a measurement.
{"material": "Fm-3m K₂Pt(111) on R-3m Bi₂Te₃(0001)", "family": "junctions of semiconductors and insulators", "design": {"substrate": "Bi2Te3", "film": "K2Pt", "fit": 1}, "method": "One abrupt interface between two stoichiometric slabs in vacuum, at 0 K, with the film strained to the substrate. Indices are on the axes of each space group's standard setting. Each crystal was relaxed beforehand in r²SCAN+rVV10 in VASP. The learned potential PET-MAD ranked its faces and endings, and with D3 chose the arrangement, and but for magnetic metals and some other magnets set the film's thinning and inner displacements and each slab's far face, which DFT holds as they are. r²SCAN+rVV10 in our DFT code (PAW, 480 eV, dipole correction) relaxed up to 6 Å on each side of the interface, and the same atoms of each slab alone, for up to three pairs of endings. The values are those of the pair with the highest work of separation less the cost of its two cuts, which is the potential's less what the bare slabs gain in DFT. Band edges are those of the unstrained bulk crystals in HSE06, plus any spin–orbit shift, lined up by the atoms' potentials in each slab's middle, and followed to the interface along any field there. The spin–orbit shifts of Bi₂Te₃ are HSE06's own, on that build. They're how far the whole zone's edges move, against the mean potential, when the coupling is turned on. The spin–orbit shifts of K₂Pt are from r²SCAN in VASP.", "check_against_measurements": {"summary": "The valence offsets were compared with published measurements on 103 pairs, whatever face was measured, and the conduction offsets on 40, many of them derived from measured gaps. They were 0.91 and 0.93 eV off (root mean square). Half of the valence offsets were within 0.38 eV, but 19 missed by over 1 eV, and the worst by 3.9 eV. Sorted afterwards, those with a face that is said to be made neutral by a partly filled plane, or with a warning of a field, did no better than predicting no change, and those with a gap of over 6 eV were about 1.2 eV off. The work and the dipole are unchecked. About a fifth of the library was added after this comparison: most of its magnets, ordered alloys and semimetals, every crystal of over 24 atoms, and those with Pr, Nd or a noble gas.", "properties": {"valence offset": {"bar": "missed, with a mean error in a change of 0.92 eV, against a bar of 0.35 and 1.76 for predicting no change", "least_change_taken_as_resolved": "0.95 eV"}, "conduction offset": {"bar": "missed, with a mean error in a change of 0.70 eV, against a bar of 0.35 and 1.42 for predicting no change", "least_change_taken_as_resolved": "0.95 eV"}}}, "known_limit": "Our DFT code often warns that a k-mesh, which is shifted off Γ, lacks the crystal's symmetry. For 107 bulk crystals with that warning, the HSE06 gaps were within 0.1 eV of VASP's. Its effect on the slabs is untested.", "warnings": ["Nothing tests how far the two crystals would react in time, or whether this interface could be grown. Other faces, endings or oxygen contents can give very different values."], "caution": "Some of these results are doubtful; see the notes after them.", "substrate": {"formula": "Bi2Te3", "space_group": "R-3m", "lattice_lengths_A": [4.393, 4.393, 31.582], "face": "(0001)", "cells_in_the_ending": 1, "outer_planes_before_relaxing": "Te, Bi at 1.7 Å", "on_the_relaxed_bare_face": "each element's outermost atom lies at a depth of 0.0 Å for Te and 1.7 Å for Bi", "hse06_gap_eV": 0.08, "r2scan_rvv10_gap_without_spin_orbit_coupling_eV": 0.72, "spin_orbit_coupling_included": true, "bare_ionisation_energy_eV": 5.3, "bare_electron_affinity_eV": 5.21}, "film": {"formula": "K2Pt", "space_group": "Fm-3m", "lattice_lengths_A": [7.495, 7.495, 7.495], "face": "(111)", "cells_in_the_ending": 1, "outer_planes_before_relaxing": "K, Pt at 1.1 Å, K at 2.2 Å", "on_the_relaxed_bare_face": "each element's outermost atom lies at a depth of 0.0 Å for K and 1.2 Å for Pt", "note": "The lattice lengths are the unstrained crystal's, and the bare levels the strained film's.", "hse06_gap_eV": 1.82, "r2scan_rvv10_gap_without_spin_orbit_coupling_eV": 1.55, "spin_orbit_coupling_included": true, "bare_ionisation_energy_eV": 2.7, "bare_electron_affinity_eV": 0.88}, "fit": "3 cells of K₂Pt(111) on 4 of Bi₂Te₃(0001), with [11-2] along [1-210], in 66.9 Å² and 114 atoms; the film is strained by −4.3% and −4.3% in the plane and +4.6% along its normal", "values": {"valence_offset_eV": null, "conduction_offset_eV": null, "work_of_separation_J_per_m2": 0.29, "shortest_distance_across_A": 3.36, "interface_dipole_eV": null, "alignment": null}, "standard_errors": {"valence_offset_eV": null, "conduction_offset_eV": null, "interface_dipole_eV": null}, "definitions": {"valence_offset_eV": "The film's valence edge less the substrate's.", "conduction_offset_eV": "The film's conduction edge less the substrate's.", "work_of_separation_J_per_m2": "The energy to part the interface into two relaxed slabs, with the film still strained.", "shortest_distance_across_A": "The shortest distance between an atom of the substrate and one of the film.", "interface_dipole_eV": "How far joining raises the film's levels against the substrate's, from where a common vacuum level puts them.", "standard_errors": "Rough allowances for tied endings, a field in a slab, charge in r²SCAN's bands or a semimetal's gap on the k-mesh. They aren't statistical, and leave out the method's own error."}, "search": ["the learned potential PET-MAD, with D3's dispersion, relaxed 32 placings, and has a work of separation of 0.56 J/m² for this one", "Bi₂Te₃ ends, before relaxing and in one cell of its face, in Te, Bi at 1.7 Å", "K₂Pt ends, before relaxing and in one cell of its face, in K, Pt at 1.1 Å, K at 2.2 Å"], "other_endings": [], "bonding": "shortest distance across 3.36 Å (K–Te, the film's atom first); contacts within 1.17 times their covalent radii and 0.7 Å of both atoms' shortest: K–Te 10.5 per nm² at 3.36–3.86 Å", "structure": {"cell_A": [[8.786, 0.0, 0.0], [-4.393, 7.609, 0.0], [0.0, 0.0, 71.68]], "symbols": "Te Bi Te Bi Te Te Bi Te Bi Te Te Bi Te Bi Te Te Bi Te Bi Te Te Bi Te Bi Te Te Bi Te Bi Te Te Bi Te Bi Te Te Bi Te Bi Te Te Bi Te Bi Te Te Bi Te Bi Te Te Bi Te Bi Te Te Bi Te Bi Te K Pt K K Pt K K Pt K K Pt K K Pt K K Pt K K Pt K K Pt K K Pt K K Pt K K Pt K K Pt K K Pt K K Pt K K Pt K K Pt K K Pt K K Pt K", "substrate_atoms": 60, "positions_from_the_learned_potential_A": [[0.01, 0.0, 7.39], [2.2, 1.27, 9.1], [0.0, 2.54, 11.16], [0.0, 0.0, 13.2], [2.2, 1.27, 14.92], [0.0, 2.54, 17.93], [2.2, 3.8, 19.65], [2.2, 1.27, 21.69], [0.0, 2.54, 23.72], [2.2, 3.8, 25.44], [2.2, 1.27, 28.46], [-0.0, 2.54, 30.17], [8.78, 0.0, 32.22], [2.17, 1.25, 34.25], [-0.0, 2.51, 36.03], [-2.19, 3.81, 7.39], [0.01, 5.08, 9.1], [-2.19, 6.34, 11.16], [-2.2, 3.8, 13.2], [-0.0, 5.07, 14.92], [-2.2, 6.34, 17.93], [-0.0, 7.61, 19.65], [-0.0, 5.07, 21.69], [-2.2, 6.34, 23.72], [-0.0, 7.61, 25.44], [0.0, 5.07, 28.46], [-2.2, 6.34, 30.17], [6.59, 3.81, 32.26], [-0.01, 5.06, 34.28], [-2.21, 6.34, 36.03], [4.4, 0.0, 7.39], [6.6, 1.27, 9.1], [4.4, 2.54, 11.16], [4.39, 0.0, 13.2], [6.59, 1.27, 14.92], [4.39, 2.54, 17.93], [6.59, 3.8, 19.65], [6.59, 1.27, 21.69], [4.39, 2.54, 23.72], [6.59, 3.8, 25.44], [6.59, 1.27, 28.46], [4.39, 2.54, 30.17], [-0.0, 7.6, 32.27], [6.6, 1.24, 34.24], [4.39, 2.53, 35.88], [2.2, 3.81, 7.39], [4.4, 5.08, 9.1], [2.2, 6.34, 11.16], [2.2, 3.8, 13.2], [4.39, 5.07, 14.92], [2.2, 6.34, 17.93], [4.39, 7.61, 19.65], [4.39, 5.07, 21.69], [2.2, 6.34, 23.72], [4.39, 7.61, 25.44], [4.39, 5.07, 28.46], [2.2, 6.34, 30.17], [2.19, 3.8, 32.27], [4.39, 5.09, 34.25], [2.2, 6.35, 36.03], [-1.43, 7.54, 64.29], [4.43, 7.54, 62.99], [5.89, 5.0, 61.79], [4.43, 7.53, 59.67], [5.89, 5.0, 58.47], [-1.44, 7.53, 57.29], [5.89, 4.99, 55.13], [-1.43, 7.53, 53.94], [4.42, 7.53, 52.76], [-1.43, 7.53, 50.6], [4.42, 7.53, 49.42], [5.89, 4.99, 48.23], [4.42, 7.53, 46.07], [5.89, 5.0, 44.89], [-1.43, 7.53, 43.64], [-2.87, 5.01, 41.48], [-1.43, 7.52, 40.43], [-4.36, 7.55, 38.82], [7.36, 2.47, 64.29], [4.43, 2.47, 62.99], [1.5, 7.54, 61.79], [4.43, 2.46, 59.67], [1.5, 7.53, 58.47], [7.35, 2.46, 57.29], [1.5, 7.53, 55.13], [7.35, 2.46, 53.94], [4.42, 2.46, 52.76], [7.35, 2.46, 50.6], [4.42, 2.46, 49.42], [1.49, 7.53, 48.23], [4.42, 2.46, 46.07], [1.5, 7.53, 44.89], [7.36, 2.46, 43.63], [1.52, 7.51, 41.5], [-1.41, 2.46, 40.42], [4.45, 2.45, 39.2], [2.97, 5.0, 64.29], [0.03, 5.0, 62.99], [1.5, 2.47, 61.79], [0.03, 4.99, 59.67], [1.5, 2.46, 58.47], [2.96, 4.99, 57.29], [1.5, 2.46, 55.13], [2.96, 5.0, 53.94], [0.03, 4.99, 52.76], [2.96, 4.99, 50.6], [0.03, 5.0, 49.42], [1.49, 2.46, 48.23], [0.03, 4.99, 46.07], [1.5, 2.46, 44.89], [2.97, 4.99, 43.62], [1.49, 2.47, 41.49], [2.96, 5.02, 40.41], [0.04, 5.02, 38.77]], "relaxed_positions_A": [[0.01, 0.0, 7.39], [2.2, 1.27, 9.1], [0.0, 2.54, 11.16], [0.0, 0.0, 13.2], [2.2, 1.27, 14.92], [0.0, 2.54, 17.93], [2.2, 3.8, 19.65], [2.2, 1.27, 21.69], [0.0, 2.54, 23.72], [2.2, 3.8, 25.44], [2.2, 1.27, 28.46], [0.0, 2.54, 30.17], [8.78, 0.0, 32.22], [2.17, 1.26, 34.25], [-0.02, 2.53, 36.02], [-2.19, 3.81, 7.39], [0.01, 5.08, 9.1], [-2.19, 6.34, 11.16], [-2.2, 3.8, 13.2], [0.0, 5.07, 14.92], [-2.2, 6.34, 17.93], [0.0, 7.61, 19.65], [0.0, 5.07, 21.69], [-2.2, 6.34, 23.72], [0.0, 7.61, 25.44], [0.0, 5.07, 28.46], [-2.2, 6.34, 30.17], [6.59, 3.81, 32.25], [0.01, 5.06, 34.26], [-2.19, 6.35, 36.02], [4.4, 0.0, 7.39], [6.6, 1.27, 9.1], [4.4, 2.54, 11.16], [4.39, 0.0, 13.2], [6.59, 1.27, 14.92], [4.39, 2.54, 17.93], [6.59, 3.8, 19.65], [6.59, 1.27, 21.69], [4.39, 2.54, 23.72], [6.59, 3.8, 25.44], [6.59, 1.27, 28.46], [4.39, 2.54, 30.17], [-0.01, 7.6, 32.25], [6.6, 1.24, 34.25], [4.38, 2.54, 35.87], [2.2, 3.81, 7.39], [4.4, 5.08, 9.1], [2.2, 6.34, 11.16], [2.2, 3.8, 13.2], [4.39, 5.07, 14.92], [2.2, 6.34, 17.93], [4.39, 7.61, 19.65], [4.39, 5.07, 21.69], [2.2, 6.34, 23.72], [4.39, 7.61, 25.44], [4.39, 5.07, 28.46], [2.2, 6.34, 30.17], [2.19, 3.81, 32.25], [4.41, 5.1, 34.25], [2.2, 6.34, 36.02], [-1.42, 7.55, 64.22], [4.43, 7.55, 62.92], [5.9, 5.01, 61.72], [4.43, 7.54, 59.6], [5.9, 5.0, 58.4], [-1.43, 7.54, 57.22], [5.9, 5.0, 55.06], [-1.43, 7.54, 53.87], [4.43, 7.54, 52.69], [-1.43, 7.53, 50.53], [4.43, 7.54, 49.35], [5.89, 5.0, 48.16], [4.43, 7.53, 46.0], [5.9, 5.0, 44.82], [-1.43, 7.54, 43.6], [-2.88, 5.02, 41.48], [-1.44, 7.51, 40.31], [-4.36, 7.55, 38.87], [7.37, 2.47, 64.22], [4.43, 2.47, 62.92], [1.5, 7.55, 61.72], [4.43, 2.46, 59.6], [1.5, 7.54, 58.4], [7.36, 2.46, 57.22], [1.5, 7.53, 55.06], [7.36, 2.46, 53.87], [4.43, 2.46, 52.69], [7.36, 2.46, 50.53], [4.43, 2.46, 49.35], [1.5, 7.54, 48.16], [4.43, 2.46, 46.0], [1.5, 7.54, 44.82], [7.36, 2.46, 43.6], [1.52, 7.52, 41.48], [-1.39, 2.47, 40.31], [4.44, 2.46, 39.23], [2.97, 5.01, 64.22], [0.04, 5.01, 62.92], [1.5, 2.47, 61.72], [0.04, 5.0, 59.6], [1.5, 2.46, 58.4], [2.96, 5.0, 57.22], [1.5, 2.46, 55.06], [2.97, 5.0, 53.87], [0.04, 5.0, 52.69], [2.97, 5.0, 50.53], [0.04, 5.0, 49.35], [1.5, 2.46, 48.16], [0.04, 5.0, 46.0], [1.5, 2.46, 44.82], [2.97, 5.0, 43.6], [1.49, 2.47, 41.48], [2.96, 5.03, 40.3], [0.04, 5.01, 38.88]], "largest_force_eV_per_A": 0.023}, "notes_on_the_results": {"warnings": ["Spin–orbit coupling may close or invert Bi₂Te₃'s gap, so its edges may be out by a few tenths of an eV.", "The comparison with measurements had no search of the whole zone, and took every spin–orbit shift from r²SCAN, so it doesn't test how the edges of Bi₂Te₃ are found here."], "why_null": "Values of valence_offset_eV, conduction_offset_eV, interface_dipole_eV and alignment that aren't known to be sound are left out."}, "run_times": ["structure search with the learned potential PET-MAD and D3 (114 atoms): 131 s on 16 vCPUs (AMD EPYC).", "r²SCAN+rVV10 potentials and edges of a bulk crystal in our DFT code, 2 runs (3 to 5 atoms): 7 s each on 16 vCPUs (AMD EPYC).", "HSE06 band edges of a bulk crystal in our DFT code, 2 runs (3 to 5 atoms): 7 to 10 s each on 16 vCPUs (AMD EPYC).", "r²SCAN+rVV10 relaxation of a slab in our DFT code, 3 runs (54 to 114 atoms): 30 to 742 s each on 16 vCPUs (AMD EPYC, Intel Xeon).", "r²SCAN+rVV10 single point of a slab in our DFT code, 3 runs (54 to 114 atoms): 33 to 1,014 s each on 16 vCPUs (AMD EPYC).", "HSE06 band edges of Bi₂Te₃, at listed points and over the zone, in our DFT code (5 atoms): 14 s on 16 vCPUs (AMD EPYC).", "HSE06 band edges of Bi₂Te₃ over the zone, without and with spin–orbit coupling, each started from r²SCAN, in our DFT code (5 atoms): 174 s on 16 vCPUs (Intel Xeon).", "HSE06 band edges of K₂Pt, at listed points and over the zone, in our DFT code (3 atoms): 20 s on 16 vCPUs (Intel Xeon)."]}